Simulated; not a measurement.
{"series": "Pairs of Bi on a site of Si with a defect on a site of Si in silicon, at the charge +1", "what_changes": "the partner", "about": "These values are gathered from the members' own records, and the series may have further members that aren't given here. A pair of members is compared in the methods that have both. The methods disagree on it if two put it in opposite orders, each by more than any stated margin, and it's otherwise too close to tell if one is within that margin. Signs are counted likewise. A percentage is null where the mean size is within the margin. Agreement between methods doesn't show that they're right.", "quantities": [{"quantity": "the relaxation volume with the Fermi level tied to the conduction band's edge, in Å³", "methods_and_checks": ["Plane-wave PAW DFT, from supercells' stresses, with each method on its own lattice. Against measurements, and as a share of their mean size, HSE06 missed the volumes of 12 dopants in Si, Ge, GaAs and diamond by 20% on average, the pressure shifts of 16 levels in Si, Ge, GaAs and InP by 19%, and the traceless dipoles of 6 defects in Si and diamond by 26%, with every clear sign right. Most of those levels' shifts are largely the band's own. No other host was checked, and so no oxide or nitride."], "members": [{"member": "Au on a site of Si", "HSE06": 15.7, "DD-r²SCAN": 16.1, "r²SCAN": 16.3}, {"member": "C on a site of Si", "HSE06": -10.7, "DD-r²SCAN": -10.0, "r²SCAN": -9.7}, {"member": "Pt on a site of Si", "HSE06": 10.9, "DD-r²SCAN": 11.5, "r²SCAN": 12.0}, {"member": "S on a site of Si", "HSE06": 9.9, "DD-r²SCAN": 10.7, "r²SCAN": 10.8}, {"member": "Se on a site of Si", "HSE06": 15.2, "DD-r²SCAN": 16.0, "r²SCAN": 16.3}, {"member": "Te on a site of Si", "HSE06": 23.4, "DD-r²SCAN": 24.2, "r²SCAN": 24.5}, {"member": "a vacancy of Si", "HSE06": -0.4, "DD-r²SCAN": 0.0, "r²SCAN": -1.1}], "agreement": {"margin": 0.7, "all methods": {"on_each_member's_sign": {"agree": 6, "disagree": 0, "too_close_to_tell": 1}, "on_each_pair's_order": {"agree": 20, "disagree": 0, "too_close_to_tell": 1}}, "DD-r²SCAN against HSE06": {"on_each_member's_sign": {"agree": 6, "disagree": 0, "too_close_to_tell": 1}, "on_each_pair's_order": {"agree": 20, "disagree": 0, "too_close_to_tell": 1}, "mean_difference": 0.643, "mean_absolute_difference_as_percent_of_the_mean_size": 5.2, "mean_absolute_difference_in_changes_between_members_as_percent_of_their_mean_size": 1.6}, "r²SCAN against HSE06": {"on_each_member's_sign": {"agree": 6, "disagree": 0, "too_close_to_tell": 1}, "on_each_pair's_order": {"agree": 20, "disagree": 0, "too_close_to_tell": 1}, "mean_difference": 0.729, "mean_absolute_difference_as_percent_of_the_mean_size": 7.5, "mean_absolute_difference_in_changes_between_members_as_percent_of_their_mean_size": 4.7}}}]}